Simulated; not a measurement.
{"formula": "Ti2S3", "space_group": "P-31c", "property": "Bader charges", "method": {"name": "r²SCAN, with Bader's analysis of the density", "program": "our DFT code", "known_error": "In our tests on over 100 crystals, our DFT code's and VASP's mean charges of an element differed by 0.01 e in the median, and by about 0.3 e at most, in perchlorates, where our DFT code's match a calculation with all the electrons."}, "notes": ["Sites are numbered by element in the order of the structure's list, and are given only where an element's atoms differ by 0.05 e or more.", "A Bader charge is not an oxidation state: in a salt it's usually smaller, and in an alloy it also counts how the atoms share the space.", "Our own script averages the atoms' charges, and gives any maximum of the density on a bond between two like atoms of a non-metal or metalloid to those atoms.", "Electrons between the atoms, as in an electride, count as an atom's unless the density has a maximum there.", "The remaining notes are on the crystal's structure and ground state.", "The crystal lies 18 meV per atom above another structure of this formula, one built by analogy with a form of Hf₂Se₃, in space group Cc."], "values": {"mean_charges_e": {"Ti": 1.69, "S": -1.13}, "charges_of_unlike_sites_e": {"Ti1": 1.73, "Ti2": 1.67, "Ti3": 1.69}, "mean_basin_volumes_Å3": {"Ti": 9.3, "S": 23.3}}, "structure": {"cell": {"a": 5.947, "c": 11.547}, "sites": [["Ti", "2b", 0, 0, 0], ["Ti", "2c", "1/3", "2/3", 0.25], ["Ti", "4f", "1/3", "2/3", 0.4993], ["S", "12i", 0.0005, 0.3314, 0.1255]], "relaxed_in": "r²SCAN", "starting_structure": "a guess, made by putting other elements into another crystal's structure, and relaxing or resizing it with learned potentials"}, "ground_state": {"method": "r²SCAN", "program": "our DFT code", "energy_above_hull_meV_per_atom": 18, "magnetic_order": "none"}, "run_times": {"this_property": ["Our DFT code, r²SCAN single point with Bader charges (20 atoms, 384 k-points): 18 s on 16 vCPUs (AMD EPYC)."]}}